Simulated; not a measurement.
{"material": "Fm-3m Ir(111) on P6₃/mmc MoS₂(0001)", "family": "metals on semiconductors and insulators", "design": {"substrate": "MoS2", "film": "Ir", "fit": 1}, "method": "One abrupt interface between two stoichiometric slabs in vacuum, at 0 K, with the film strained to the substrate. Indices are on the axes of each space group's standard setting. Each crystal was relaxed beforehand in r²SCAN+rVV10 in VASP. The learned potential PET-MAD ranked its faces and endings, and with D3 chose the arrangement, and but for magnetic metals and some other magnets set the film's thinning and inner displacements and each slab's far face, which DFT holds as they are. r²SCAN+rVV10 in our DFT code (PAW, 480 eV, dipole correction) relaxed up to 6 Å on each side of the interface, and the same atoms of each slab alone, for up to three pairs of endings. The values are those of the pair with the highest work of separation less the cost of its two cuts, which is the potential's less what the bare slabs gain in DFT. Band edges are those of the unstrained bulk crystals in HSE06, plus any spin–orbit shift from r²SCAN in VASP, lined up by the atoms' potentials in each slab's middle, and followed to the interface along any field there.", "check_against_measurements": {"summary": "The barriers were compared with published measurements on 249 pairs, whatever face was measured and with a pair's two barriers related by its measured gap, and were 0.45 eV off for electrons and 0.53 for holes (root mean square), with the largest misses on wide gaps. Their differences between two substrates under one metal beat predicting none, though for electrons only narrowly without the gaps of over 5 eV, but those between two metals on one substrate didn't: they were 0.44 eV off against 0.38, though 70% of those measured at 0.2 eV or more had the right sign. The works were compared with those of 62 pairs, mostly from liquid drops on ceramics or glass and then raised by 28% (the median by which the solid metals' calculated surface energies exceed their liquids' measured surface tensions), and were 0.76 J/m² too high on average, most of all on nitrides, SiC and diamond, and their differences were worse than predicting none (1.04 against 0.54 J/m²). The dipole is unchecked. Where two metals' barriers were calculated to differ by 0.65 eV or more, the measured difference was typically a third of that, so a ranking of metals is the calculation's, and may not hold in real contacts. The 25 electron barriers that were calculated at 0.6 eV or less, with 1.5 eV or more for holes, were 0.5 eV too low on average. About a fifth of the library was added after this comparison: most of its magnets, ordered alloys and semimetals, every crystal of over 24 atoms, and those with Pr, Nd or a noble gas. Eleven electron barriers with those metals, seven of them Cr's, were then 0.77 eV off, or 0.43 without Cr on BN, which was 2.2 eV too low. Three more were stopped unfinished.", "properties": {"electron barrier": {"bar": "missed, with an error in a change of substrate of 0.63 eV, against a bar of 0.40 and 1.31 for predicting no change", "least_change_taken_as_resolved": "0.65 eV"}, "hole barrier": {"bar": "missed, with an error in a change of substrate of 0.80 eV, against a bar of 0.40 and 1.71 for predicting no change", "least_change_taken_as_resolved": "0.8 eV"}}, "failed": {"a barrier's change between two metals on one substrate": "an error of 0.44 eV, against a bar of 0.40 and 0.38 for predicting no change", "work of separation": "an error in a change of 1.04 J/m², against a bar of 0.45 and 0.54 for predicting no change"}}, "known_limit": "Against measurements of liquid metals on crystals with a gap, this method's works of separation did worse than predicting no change. They are those of ideal, clean faces, and can be many times the measured ones, above all on diamond, SiC and nitrides.", "warnings": ["Nothing tests how far the two crystals would react in time, or whether this interface could be grown. Other faces, endings or oxygen contents can give very different values."], "substrate": {"formula": "MoS2", "space_group": "P6_3/mmc", "lattice_lengths_A": [3.175, 3.175, 12.402], "face": "(0001)", "cells_in_the_ending": 1, "outer_planes_before_relaxing": "S, Mo at 1.6 Å", "on_the_relaxed_bare_face": "each element's outermost atom lies at a depth of 0.0 Å for S and 1.6 Å for Mo", "hse06_gap_eV": 1.45, "r2scan_rvv10_gap_without_spin_orbit_coupling_eV": 1.01, "spin_orbit_coupling_included": true, "bare_ionisation_energy_eV": 5.73, "bare_electron_affinity_eV": 4.29}, "film": {"formula": "Ir", "space_group": "Fm-3m", "lattice_lengths_A": [3.833, 3.833, 3.833], "face": "(111)", "cells_in_the_ending": 1, "outer_planes_before_relaxing": "Ir, Ir at 2.2 Å", "note": "The lattice lengths are the unstrained crystal's, and the bare levels the strained film's.", "bare_work_function_eV": 5.6}, "fit": "4 cells of Ir(111) on 3 of MoS₂(0001), with [1-10] along [1-100], in 26.2 Å² and 60 atoms; the film is strained by +1.5% and +1.5% in the plane and −0.5% along its normal", "values": {"electron_barrier_eV": 0.66, "hole_barrier_eV": 0.78, "work_of_separation_J_per_m2": 1.35, "shortest_distance_across_A": 2.35, "interface_dipole_eV": 0.65}, "standard_errors": {}, "definitions": {"electron_barrier_eV": "The substrate's conduction edge less the Fermi level.", "hole_barrier_eV": "The Fermi level less the substrate's valence edge.", "work_of_separation_J_per_m2": "The energy to part the interface into two relaxed slabs, with the film still strained.", "shortest_distance_across_A": "The shortest distance between an atom of the substrate and one of the film.", "interface_dipole_eV": "How far joining raises the film's levels against the substrate's, from where a common vacuum level puts them."}, "search": ["the learned potential PET-MAD, with D3's dispersion, relaxed 32 placings, and has a work of separation of 1.54 J/m² for this one", "MoS₂ ends, before relaxing and in one cell of its face, in S, Mo at 1.6 Å"], "other_endings": [], "bonding": "shortest distance across 2.35 Å (Ir–S, the film's atom first); contacts within 1.17 times their covalent radii and 0.7 Å of both atoms' shortest: Ir–S 11.5 per nm² at 2.35 Å", "structure": {"cell_A": [[0.0, 5.499, 0.0], [-4.762, -2.749, 0.0], [0.0, 0.0, 48.0]], "symbols": "S Mo S S Mo S S Mo S S Mo S S Mo S S Mo S S Mo S S Mo S S Mo S S Mo S S Mo S S Mo S Ir Ir Ir Ir Ir Ir Ir Ir Ir Ir Ir Ir Ir Ir Ir Ir Ir Ir Ir Ir Ir Ir Ir Ir", "substrate_atoms": 36, "positions_from_the_learned_potential_A": [[-1.59, 0.92, 6.62], [-3.18, 1.83, 8.17], [-1.59, 0.92, 9.73], [-3.17, 1.83, 12.78], [-1.59, 0.92, 14.33], [-3.17, 1.83, 15.89], [-1.59, 0.92, 18.98], [-3.17, 1.83, 20.53], [-1.59, 0.92, 22.09], [-3.2, 1.81, 25.07], [-1.59, 0.92, 26.61], [-3.08, 1.88, 28.19], [-3.18, -1.83, 6.62], [-0.0, 1.83, 8.17], [-3.18, -1.83, 9.73], [-0.0, 1.83, 12.78], [-3.17, -1.83, 14.33], [-0.0, 1.83, 15.89], [-3.17, -1.83, 18.98], [-0.0, 1.83, 20.53], [-3.17, -1.83, 22.09], [-0.0, 1.86, 25.07], [-3.18, 3.66, 26.61], [-4.76, -1.02, 28.19], [-0.0, 3.67, 6.62], [-1.59, -0.92, 8.17], [-0.0, 3.67, 9.73], [-1.59, 4.58, 12.78], [-0.0, 3.67, 14.33], [-1.59, 4.58, 15.89], [-0.0, 3.67, 18.98], [-1.59, 4.58, 20.53], [-0.0, 3.67, 22.09], [-1.56, 4.57, 25.07], [-4.76, 0.91, 26.68], [-1.68, -0.87, 28.19], [-0.8, 5.04, 41.38], [-1.59, 0.91, 39.24], [-2.39, -0.46, 37.05], [-0.8, -0.46, 34.83], [-1.59, 0.91, 32.64], [-2.32, -0.51, 30.44], [-0.8, 2.29, 41.38], [-1.59, 3.66, 39.24], [-2.39, 2.29, 37.05], [-0.8, 2.29, 34.83], [-1.6, 3.62, 32.65], [-2.46, 2.25, 30.44], [-3.18, 3.66, 41.38], [-3.97, -0.46, 39.24], [-0.01, 0.92, 37.05], [-3.18, 3.66, 34.82], [-3.93, -0.45, 32.65], [-4.76, -1.76, 30.44], [-3.18, 0.91, 41.38], [-3.97, 2.29, 39.24], [-0.01, 3.67, 37.05], [-3.18, 0.91, 34.83], [-4.0, 2.32, 32.65], [-0.01, 3.66, 30.56]], "relaxed_positions_A": [[-1.59, 0.92, 6.62], [-3.18, 1.83, 8.17], [-1.59, 0.92, 9.73], [-3.17, 1.83, 12.78], [-1.59, 0.92, 14.33], [-3.17, 1.83, 15.89], [-1.59, 0.92, 18.98], [-3.17, 1.83, 20.53], [-1.59, 0.92, 22.09], [-3.2, 1.81, 25.11], [-1.59, 0.91, 26.63], [-3.07, 1.88, 28.23], [-3.18, -1.83, 6.62], [-0.0, 1.83, 8.17], [-3.18, -1.83, 9.73], [0.0, 1.83, 12.78], [-3.17, -1.83, 14.33], [0.0, 1.83, 15.89], [-3.17, -1.83, 18.98], [0.0, 1.83, 20.53], [-3.17, -1.83, 22.09], [-0.0, 1.86, 25.11], [-3.17, 3.66, 26.63], [-4.76, -1.04, 28.23], [-0.0, 3.67, 6.62], [-1.59, -0.92, 8.17], [-0.0, 3.67, 9.73], [-1.59, 4.58, 12.78], [0.0, 3.67, 14.33], [-1.59, 4.58, 15.89], [0.0, 3.67, 18.98], [-1.59, 4.58, 20.53], [0.0, 3.67, 22.09], [-1.56, 4.56, 25.11], [-4.76, 0.91, 26.73], [-1.69, -0.86, 28.24], [-0.79, 5.05, 41.4], [-1.58, 0.93, 39.26], [-2.38, -0.44, 37.07], [-0.8, -0.45, 34.87], [-1.59, 0.92, 32.69], [-2.33, -0.51, 30.48], [-0.79, 2.3, 41.4], [-1.58, 3.68, 39.26], [-2.38, 2.31, 37.07], [-0.79, 2.3, 34.87], [-1.6, 3.64, 32.68], [-2.47, 2.23, 30.47], [-3.17, 3.68, 41.4], [-3.96, -0.44, 39.26], [0.0, 0.93, 37.07], [-3.18, 3.67, 34.85], [-3.94, -0.43, 32.68], [-4.76, -1.76, 30.47], [-3.17, 0.93, 41.4], [-3.96, 2.31, 39.26], [0.0, 3.68, 37.07], [-3.18, 0.92, 34.86], [-4.0, 2.32, 32.68], [-0.02, 3.66, 30.58]], "largest_force_eV_per_A": 0.025}, "run_times": ["structure search with the learned potential PET-MAD and D3 (60 atoms): 88 s on 16 vCPUs (AMD EPYC).", "r²SCAN+rVV10 potentials and edges of a bulk crystal in our DFT code (6 atoms): 5 s on 16 vCPUs (Intel Xeon).", "HSE06 band edges of a bulk crystal in our DFT code (6 atoms): 6 s on 16 vCPUs (AMD EPYC).", "r²SCAN+rVV10 relaxation of a slab in our DFT code, 3 runs (24 to 60 atoms): 33 to 160 s each on 16 vCPUs (AMD EPYC).", "r²SCAN+rVV10 single point of a slab in our DFT code, 3 runs (24 to 60 atoms): 22 to 165 s each on 16 vCPUs (AMD EPYC, Intel Xeon)."]}